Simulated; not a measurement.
{"property": "local vibrational modes of a defect", "host": "4H-SiC", "formula": "SiC", "defect": "F on a site of C paired with a vacancy of C", "symbol": "F_C–v_C", "charge": "-1", "space_group_of_the_host": "P6_3mc", "series": ["Local modes of F on a site of C paired with another defect, in 4H-SiC", "Local modes of F_C–v_C in 4H-SiC, by charge", "Local modes of F_C–v_C(-1) across hosts"], "method": "Every value is calculated by DFT, and not measured, in the plane-wave PAW program VASP 6.6.1, and is in the meta-GGA r²SCAN unless it's under another method's name. The cell has 96 sites, on the lattice of r²SCAN in our DFT code, with one mean-value k-point, a cutoff of 500 eV and the PAW files C_GW_new, F_GW_new and Si. Its charge has a uniform background, and its forces no correction for that. Each run began with a rough one in PBEsol, from neutral atoms, whose mismatch in charge can set off a BRMIX warning there. The form and spin that it starts from were the lowest at this charge in HSE06, in a search of many sites, shapes and spins in our DFT code, on an earlier build, in which this charge is stable for some Fermi levels. That leaves out states whose carrier spreads into the host's bands. Such a search misses a lower form in about 4% of cases. r²SCAN relaxed that start, and moved the light atom (F#1) by ±0.02 Å along three axes. The other force constants began as the perfect supercell's in r²SCAN, with guessed springs for new bonds. Those that a local mode needs were then calculated, by further moves along it, until at least 95% of it lay along calculated moves. That analysis is by our own code. To compare methods, the screened hybrid HSE06 and the GGAs PBEsol and RPBE were each set to relax the defect in that cell, and to move one light atom there along its stiffest axis. All keep that one lattice. Each method's own would change its values. There is no dispersion term, spin–orbit coupling, temperature or zero-point expansion of the lattice.", "lab_check": "For modes of heavier atoms, r²SCAN passed a check against 45 measured lines in semiconductors, with none in an oxide. It found no mode for one. Its harmonic values of the rest were 2.0% off on average and 9% at worst, and its changes between defects in one host were 8% off, with the right sign in 269 of the 270 that were over 3%. HSE06 was about 2% off, and PBEsol and RPBE 3 to 4% too low. Over both H and heavier atoms, 45 isotope shifts were 4.6% off. Most of the measured lines were read in abstracts, reviews and tables, and no mode in a gap of the host's bands was among them.", "known_error": "In 95 defects in oxides, nitrides and other crystals with wide gaps, a cell of about twice this size changed local modes by 0.5% on average and 2.6% at most, but for one that relaxed otherwise. A 2×2×2 k-mesh changed those of about 120 defects by 0.2% on average and 3% at most. Harder PAW files at 950 eV changed 115 defects' modes by 0.5% on average and 7% at most. Moving every atom changed three defects' by at most 0.2%. A mode near a band's edge can count as local in one cell and not in another, and one can be missed if it's weakly localised, above all in a gap, or if it lies mostly on a displaced neighbour. Under 1,000 cm⁻¹ HSE06's values, which come from its forces, are now and then rough. ", "definitions": "A local mode here lies outside the perfect crystal's phonon bands (over 1% above their top, or in a gap and 2.5% clear of them), and has at least 30% of its kinetic energy on the light atoms and their neighbours. The defect's other atoms may have modes of their own, which are given apart, and only where they were calculated and lie over 2% above the bands. The point group is that of the atoms within about 3 Å of the defect, to 0.05 Å. Modes that it makes degenerate are given as one, at their mean, since the cell's shape and its k-points can split them, and can lower the point group too. Wavenumbers are harmonic unless they're called anharmonic, and are for each element's commonest isotope. Whether a mode shows in infrared absorption or Raman scattering isn't calculated. A light atom's force constants and own wavenumbers are with every other atom held, along its three principal axes, and aren't lines of a spectrum. Its quartiles are those of the wavenumbers among which its kinetic energy along that axis is shared once all atoms move. Inside the host's bands these are rough, since they rest mostly on the perfect crystal's force constants, and are no sharp lines. A small v is a vacancy.", "structure_in_r²SCAN": {"shape": "One F lies 0.82 Å from a 4-fold site of C, with 1 Si at 1.61 Å. A 4-fold site of C is empty, 3.41 Å from the F. Of the host's other atoms, these have drawn together: Si–Si from 3.08 to 2.44 Å, Si–Si from 3.08 to 2.30 Å and Si–Si from 3.08 to 2.43 Å.", "point_group": "C1", "atoms_Å": {"F#1": "0.000 0.000 0.000", "Si#2": "0.383 1.527 0.356", "Si#3": "-1.238 -2.279 0.017"}, "largest_force_left_eV/Å": 0.004}, "electrons_in_r²SCAN": {"net_spin_μB": 0, "least_gap_within_one_spin_at_the_k_point_eV": 1.5, "energies_of_other_net_spins_above_it_unrelaxed_eV": {"2 μB": 1.2}}, "top_of_the_host's_phonon_bands_in_r²SCAN": "956 cm⁻¹, from the force constants of a perfect cell of 160 sites. Those lack the long-range field of the longest longitudinal optical waves, which may lie higher, or in a gap. Without that field a gap among the optical bands can also close, and a mode in it then isn't listed.", "local_modes": "In r²SCAN none was found about F#1, whose motion is shared among the host's own modes, or only weakly localised.", "light_atoms_in_r²SCAN": [{"atom": "F#1", "neighbours_Å": {"Si#2": 1.614}, "principal_axes": [{"axis": "-0.17 -0.95 -0.24", "force_constant_eV/Å²": 29.5, "own_wavenumber_cm⁻¹": 650, "quartiles_cm⁻¹": [340, 750, 820]}, {"axis": "-0.96 0.22 -0.15", "force_constant_eV/Å²": 4.62, "own_wavenumber_cm⁻¹": 257, "quartiles_cm⁻¹": [180, 210, 250]}, {"axis": "-0.20 -0.21 0.96", "force_constant_eV/Å²": 3.92, "own_wavenumber_cm⁻¹": 237, "quartiles_cm⁻¹": [180, 190, 240]}]}], "own_wavenumber_of_F#1_along_its_stiffest_axis": {"by_method_cm⁻¹": {"r²SCAN": 650, "HSE06": 651, "PBEsol": 606, "RPBE": 607}, "methods'_range_as_%_of_their_mean": 7.1}, "bonds_by_method_Å": {"F#1–Si#2": {"r²SCAN": 1.614, "HSE06": 1.613, "PBEsol": 1.636, "RPBE": 1.639}}, "host_crystal": {"primitive_cell_Å": ["3.0779 0.0000 0.0000", "-1.5390 2.6655 0.0000", "0.0000 0.0000 10.0772"], "supercell_matrices": {"96 sites": [[4, 2, 0], [-2, 2, 0], [1, 2, 1]]}}, "run_times": ["r²SCAN relaxation, force constants and local modes, in VASP, in the small cell (95 atoms): 1,374 s on 16 vCPUs (Intel Xeon).", "HSE06 relaxation and displacements, in VASP, in the small cell (95 atoms): 956 s on 32 vCPUs (Intel Xeon).", "PBEsol relaxation and displacements, in VASP, in the small cell (95 atoms): 294 s on 16 vCPUs (AMD EPYC).", "RPBE relaxation and displacements, in VASP, in the small cell (95 atoms): 181 s on 16 vCPUs (AMD EPYC).", "r²SCAN single point at another spin, in VASP, in the small cell (95 atoms): 152 s on 16 vCPUs (AMD EPYC)."]}